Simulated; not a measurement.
{"reaction": "Ru(PhEt) + H2 → RuH2(PhEt)", "what": "Oxidative addition in the gas: the metal inserts into the H–H bond of H2.", "abbreviations": {"PhEt": "ethylbenzene, C8H10"}, "about": "One reaction of two uncharged molecules in the gas. The first is a precursor for atomic layer or chemical vapour deposition, a fragment of one or the product of its earlier exchanges, and the other a co-reactant, etchant, by-product or radical that it may meet. Such reactions run where doses overlap, and are only analogues of those on a surface. The reaction was listed by rule, so the same pair may react faster in another way, and its molecules may never have been made. Each is taken as a monomer, though some, such as BH3 and many of Al's, dimerise. Formulas show which atoms are joined, and no multiple bonds.", "method": {"program": "PySCF 2.15.1, in Gaussian basis sets with density fitting. Elements beyond Kr have scalar-relativistic core potentials, and lighter ones no relativity.", "search": "The learned potential OrbMol-v2 searched each molecule's shapes, conformers and spins. It sought the path from random guesses with the bonds half made, and by drawing the free molecules together, and followed each saddle down on both sides. Isomers of one complex are taken to interconvert freely.", "structures": "The lowest few forms of each molecule and the lowest path's saddles were relaxed in ωB97X-D3(BJ), in def2-TZVP with def2-SVP on C and H. So were that path's intermediates, and the reactants' complex and the deepest one where the potential binds them by over 34 kJ/mol, in one whole spin. That functional also gave the harmonic vibrations (by finite differences), the dipoles, the Mayer bond orders and the Hirshfeld charges, whose free atoms are spherical, spin-restricted Hartree–Fock ones. A structure that is marked as repeated is ωB97X-V's instead, as are its vibrations.", "energies": "Single points on those structures in def2-TZVPD, with no counterpoise correction. ωB97M-V is the main method, and each molecule has the spin that is lowest in it. Open shells are unrestricted, and so is a singlet saddle, pair's complex or molecule with a partly filled d shell, where ωB97X-D3(BJ) finds that lower. Those states were tested for stability only in that functional, from which the others start. The d⁰ molecules of Cr, Ru and Os were tested too, unless a doubt says otherwise, but are taken as open shells only where all four functionals prefer that by 8 kJ/mol or more, since exact exchange favours it. Other singlet molecules are restricted and untested. r²SCAN has no exact exchange, and usually puts barriers too low. Spin–orbit coupling is left out, but for the levels of free O, OH and halogen atoms, which are from separate first-order PBE0 runs in our DFT code.", "thermal_terms": "Ideal gases at 1 bar, of rigid rotors with unscaled harmonic vibrations, each in one conformer. The entropy of modes under about 100 cm⁻¹ is damped by Grimme's formula. All the methods share these terms.", "rates": "Transition-state theory from the free reactants over each saddle, with Eckart's tunnelling. That is in series with their meeting, as hard spheres 5 Å across, and with the products' parting, by detailed balance with such a meeting (or for a single product, with its falling apart at kT/h). They're forward rates, in the limit of high pressure, with any complex in a steady state. An error of 10 kJ/mol changes one eightfold at 300 °C. The shared entropies' error can be tenfold too, and isn't in the spread."}, "known_errors": ["Against measurements on small molecules, ωB97M-V missed three of our five marks. Its reaction enthalpies are off by 7 kJ/mol on average (8%) in 27 cases with no transition metal, which passed, and by 20 (24%) in 14 with one, which missed. Its 16 rates of abstraction are off threefold on average, which passed. Its 12 other rates are off twentyfold, and their changes between like cases by 106%, which missed. The worst are its only two of transition metals: Ti(NMe2)4 with NH3 is ten million times too slow, for no known reason, and Fe(CO)4 with H2, which changes spin, 20,000 times too fast. Its 20 activation energies are off by 7 kJ/mol (42%), which missed. In that order CCSD(T), which lacks that Ti case, is off by 6%, 16%, elevenfold, eightfold and 21%. Four more cases have no calculated rate. Nearly all the rates are of silanes and germanes, and none is of Mo, W, Ru, Rh or Ir, nor of an exchange between centres, a silylation, an addition to an oxo or a transfer of O.", "In 47 random cases with a rate, most of them small, a separate search from other random starts gave one over ten times higher in 1 (2%), by 300,000 times, and over ten times lower in 2.", "DFT refines only the potential's lowest saddle for a stage, unless that fails. "], "molecules": {"Ru(PhEt)": {"repeated": "So it was repeated in ωB97X-V, which gave any structure and vibrations here. ", "spin": "triplet", "other_spins_over_it_kJ_mol": {"singlet, as one determinant that mixes spins (⟨S²⟩ is 1.01 in ωB97M-V), so the pure spin's gap can be twice this": {"ωB97M-V": 33.5, "PW6B95-D3(BJ)": 30.1, "PBE0-D3(BJ)": 32.8, "r²SCAN-D4": 36.8}}, "charges_e": ["Ru +0.20"], "dipole_D": 0.59, "symmetry_number": 1}, "H2": {"spin": "singlet", "reacting_bonds": ["H–H 0.76 Å, order 1.00"], "dipole_D": 0.0, "symmetry_number": 2}, "RuH2(PhEt)": {"spin": "singlet", "reacting_bonds": ["Ru–H 1.60 Å, order 0.90", "Ru–H 1.60 Å, order 0.91"], "charges_e": ["Ru +0.25"], "dipole_D": 3.17, "symmetry_number": 1}}, "the_parted_bond_in_the_product": "H–H 1.88 Å, order 0.03", "reaction_enthalpy_at_298_K_kJ_mol": {"ωB97M-V": -133.9, "PW6B95-D3(BJ)": -126.6, "PBE0-D3(BJ)": -135.0, "r²SCAN-D4": -154.8, "range": "28.2 kJ/mol, 20% of their mean size", "signs": "agree"}, "of_which_zero_point_kJ_mol": 18.7, "reaction_entropy_at_298_K_J_mol_K": -124.3, "ωB97M-V_reaction_free_energy_at_1_bar_kJ_mol": {"100 °C": -87.3, "200 °C": -74.3, "300 °C": -61.1, "400 °C": -47.8}, "paths": [{"whole_spin": "singlet", "tries": 76, "path": "The lowest found. A lower one may exist.", "stages": [{"no_saddle_in_DFT": "On the potential the free reactants can fall together into the product with no barrier. ωB97X-D3(BJ) single points at 18 places on that approach, from +42 to -144 kJ/mol over those molecules in their lowest spins, rise by 7 kJ/mol, so there may be a barrier of up to about that, but a search from their top found no saddle of this reaction."}]}, {"whole_spin": "triplet", "tries": 240, "path": "The lowest found, which DFT didn't confirm whole, so it has no rate. A lower one may exist.", "stages": [{"repeated": "So it was repeated in ωB97X-V, which gave any structure and vibrations here.", "no_saddle_in_DFT": "The potential has one between the reactants' complex and an intermediate with both the old and the new bonds. DFT converged one from it, but its descents didn't reach those minima.", "electronic_energy_of_the_potentials_saddle_over_the_free_reactants_kJ_mol": {"ωB97M-V": -8.7, "PW6B95-D3(BJ)": -13.5, "PBE0-D3(BJ)": -9.6, "r²SCAN-D4": -5.1, "range": "8.4 kJ/mol, 91% of their mean size", "signs": "agree"}}, {"saddle_between": "an intermediate with both the old and the new bonds and the product, by descents in DFT", "imaginary_mode_cm-1": "633i", "enthalpy_over_the_free_reactants_at_298_K_kJ_mol": {"ωB97M-V": -61.4, "PW6B95-D3(BJ)": -51.7, "PBE0-D3(BJ)": -67.1, "r²SCAN-D4": -88.3, "range": "36.6 kJ/mol, 55% of their mean size", "signs": "agree"}, "of_which_zero_point_kJ_mol": 7.7, "entropy_at_298_K_J_mol_K": -104.0, "parting": ["H–H 1.30 Å, order 0.23"], "forming": ["Ru–H 1.61 Å, order 0.75", "Ru–H 1.61 Å, order 0.75"], "charge_on_the_first_reactants_atoms_e": 0.17, "spin_on_them": 1.9, "structure_Å": "Ru 0.00 0.00 0.00; C 1.05 0.01 -4.72; H 2.15 0.04 -4.65; H 0.75 -1.04 -4.86; H 0.75 0.57 -5.62; C 0.40 0.61 -3.46; H 0.70 1.66 -3.34; H -0.69 0.60 -3.56; C 0.79 -0.15 -2.21; C 0.03 -1.31 -1.82; H -0.81 -1.63 -2.42; C 0.49 -2.13 -0.74; H -0.03 -3.06 -0.51; C 1.57 -1.70 0.06; H 1.88 -2.30 0.91; C 2.19 -0.45 -0.21; H 3.01 -0.10 0.42; C 1.86 0.26 -1.41; H 2.40 1.17 -1.66; H -1.08 1.16 -0.31; H -0.09 1.54 0.46"}], "lowest_complexes_found": [{"what": "an intermediate with both the old and the new bonds", "enthalpy_over_the_free_reactants_at_298_K_kJ_mol": {"ωB97M-V": -76.0, "PW6B95-D3(BJ)": -71.7, "PBE0-D3(BJ)": -83.6, "r²SCAN-D4": -97.8, "range": "26.1 kJ/mol, 32% of their mean size", "signs": "agree"}, "entropy_at_298_K_J_mol_K": -104.0, "parting": ["H–H 0.88 Å, order 0.61"], "forming": ["Ru–H 1.74 Å, order 0.38", "Ru–H 1.76 Å, order 0.41"], "charge_on_the_first_reactants_atoms_e": 0.03, "spin_on_them": 1.9}]}], "rates": {"whole_spin": "singlet", "no_saddle": "The methods enter only by the reaction's free energy, so their agreement says nothing of the rate's error.", "°C": [100, 200, 300, 400], "log10_rate_constant_cm3_per_molecule_and_s": {"hard spheres": [-8.8, -8.8, -8.7, -8.7]}, "ωB97M-V_log10_chance_per_collision": [0.0, 0.0, 0.0, 0.0], "ωB97M-V_limited_at_300_°C_by": "the reactants' meeting, so this is only a ceiling, and the need to line up can make the real rate far lower"}, "doubts": ["A single product has to lose its energy in collisions, so at a reactor's low pressure the rate can be far lower, or the product may fall apart in another way.", "Some of these results are doubtful; see the notes after them."], "notes_on_the_results": {"doubts": ["A stage of the singlet path has no saddle in DFT, and its rate takes that stage to be no bottleneck.", "The rate is the singlet path's, which the reactants in their lowest spins can reach only by a change of spin. That crossing wasn't calculated, and can make it far slower."]}, "run_times": ["search over shapes, conformers and spins, with the learned potential OrbMol-v2, 3 runs (2 to 21 atoms): 12 to 181 s each on 4 vCPUs (AMD EPYC, Intel Xeon).", "ωB97X-D3(BJ) relaxations and vibrations, and single points in four functionals, in PySCF, 2 runs (19 to 21 atoms): 1,900 to 3,535 s each on 16 vCPUs (AMD EPYC, Intel Xeon).", "ωB97X-D3(BJ) relaxations and vibrations, and single points in four functionals, in PySCF (2 atoms): 8 s on 4 vCPUs (AMD EPYC).", "search for a reaction's path, with the learned potential OrbMol-v2, 3 runs (21 atoms): 557 to 936 s each on 16 vCPUs (AMD EPYC, Intel Xeon).", "ωB97X-D3(BJ) single points along a path, and a saddle search from its top, in PySCF (21 atoms): 2,946 s on 8 vCPUs (AMD EPYC).", "ωB97X-D3(BJ) saddle search and vibrations, and single points in four functionals, in PySCF, 2 runs (21 atoms): 4,637 to 11,097 s each on 8 vCPUs (AMD EPYC).", "ωB97X-V saddle search and vibrations, and single points in four functionals, in PySCF (21 atoms): 20,738 s on 32 vCPUs (AMD EPYC).", "ωB97X-D3(BJ) relaxation of a complex, its vibrations, and single points in four functionals, in PySCF (21 atoms): 2,715 s on 8 vCPUs (AMD EPYC).", "ωB97X-V relaxations and vibrations, and single points in four functionals, in PySCF (19 atoms): 1,352 s on 32 vCPUs (AMD EPYC)."]}